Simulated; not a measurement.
{"property": "nucleation of a metal on a surface: a small cluster, flat against heaped", "metal": "Nb", "atoms": 4, "substrate": "Mo(110)", "series": ["Nb clusters on Mo(110), by the number of atoms", "Clusters of 4 atoms on Mo(110), by the metal", "Clusters of 4 Nb atoms, by the substrate"], "slab": "The slab was cut from the bulk crystal, and its lowest 48 atoms are held. Its cell has 96 atoms.", "method": "Plane-wave PAW DFT, with a dipole correction, a 3×3 k-mesh and 0.15 eV of Gaussian smearing, from which the energies are extrapolated to none. r²SCAN+rVV10 (cutoff 450 eV) chose the structures. RPBE (420 eV) and PBEsol (420 eV) relaxed those again wherever they give a value, with no wider search. Each of these has its own lattice constant. In the DFT code each final energy had a search for lower electronic states with collinear spins, which doesn't try every magnetic order. There is no spin–orbit, zero-point or thermal term, and no vibrations were calculated. The free atom is in each method's lowest state, which needn't be the real atom's.", "search": "The learned potentials PET-MAD-S v1.6.0 and PET-OMat-S v1.0.0 (with D3) relaxed 200 random, grown and altered starts, and any that split or came within 4.3 Å of its periodic image was dropped. r²SCAN+rVV10 at 450 eV on a 2×2 k-mesh shifted off Γ began to relax 8 of their low structures, and went on with 3, of which 2 had the full settings. A potential also chose some of the relaxations' steps, but every structure here ends on DFT's own forces (at most 0.06 eV/Å, or 0.08 in the other relaxed methods).", "definitions": "A cluster is heaped if an atom sits on top of others, or stands over 1.2 Å above one and clearly further from the slab, so an upright one counts. Any other is called flat, and can be tilted, puckered or even three-dimensional. Either may be a saddle. One under which a bond of the slab has parted counts apart, as reacted. Reactions, alloying and defects weren't searched for. But for their difference, the energies are of the lower of flat and heaped, and a positive binding is a gain.", "known_errors": "This method missed our own marks against measurements. In r²SCAN+rVV10, dimers' binding on metals had a median error of 47% (0.09 eV; always guessing the measured median gives 34%), too strong in 6 of 14, with the right sign in 10 of 11 changes over 0.1 eV. Lone atoms' binding, nearly all on metals, had a median error of 26% (0.53 eV; always guessing the measured median gives 15%), too strong in 21 of 26, with the right sign in 48 of 62 changes over 0.1 eV. Whether the flat cluster of six is the lower gave the observed wetting in 50 of 59 pairs, and wrongly said 'wets' in 9 and 'does not wet' in 0, while guessing that metals alone are wetted gets 50. No nitride, silica or passivated face was among these. A search of twice the effort from another seed, on 25 random pairs of this sort, ended over 0.1 eV lower for 8 of 129 structures and as much higher for 1 (by at most 1.2 eV, or 11% of that one's binding against free atoms). It found 6 forms that the first hadn't, and missed 3. With a denser mesh (and a metal one layer thicker) or a wider sheet, the binding per atom of 12 clusters of four against free atoms moved by at most 0.09 eV (2%). Heaped less flat moved by at most 0.11 eV (10% of its mean size), but for one case whose new search missed the lowest heap, by 2.0 eV.", "doubts": ["Some of these results are doubtful; see the notes after them."], "energies_eV": {"heaped less flat, for the whole cluster (positive if flat is lower)": {"r²SCAN+rVV10": 2.78, "RPBE": 2.49, "PBEsol": 2.72}, "binding per atom, against lone adatoms": {"r²SCAN+rVV10": 0.54, "RPBE": 0.51, "PBEsol": 0.61}, "binding of the last atom, against a lone adatom": {"r²SCAN+rVV10": 0.9, "RPBE": 0.88, "PBEsol": 1.05}, "energy per atom over the bulk metal": {"r²SCAN+rVV10": 0.21, "RPBE": 0.18, "PBEsol": 0.25}, "binding per atom, against free atoms": {"r²SCAN+rVV10": 6.55, "RPBE": 6.21, "PBEsol": 7.45}, "binding against two clusters, of 2 and 2 atoms": {"r²SCAN+rVV10": 1.1, "RPBE": 1.0, "PBEsol": 1.19}}, "agreement_on_the_sign": {"heaped less flat, for the whole cluster (positive if flat is lower)": "all 3 methods agree", "binding per atom, against lone adatoms": "all 3 methods agree"}, "structures_in_r²SCAN+rVV10": {"surface_cell_ang": [[10.89, -7.7], [7.26, 10.27]], "flat": {"shape": "planar", "raised_atoms": 0, "distances_between_neighbours_ang": [2.74, 2.74, 2.74, 2.74, 3.12], "each_atom's_nearest_in_the_slab_ang": ["Mo 2.59, Mo 2.62", "Mo 2.59, Mo 2.62", "Mo 2.53, Mo 2.53", "Mo 2.53, Mo 2.53"], "heights_over_the_clean_slab's_highest_atom_but_H_ang": [2.11, 2.11, 2.09, 2.09], "largest_move_of_a_slab_atom_but_H_ang": 0.1, "bader_charge_e": 0.79, "atoms'_Hirshfeld_moments_muB": [0.0, 0.0, 0.0, 0.0], "moment_of_the_cell_muB": 0.0, "work_function_eV": 3.88, "binding_within_the_cluster_lifted_off_and_frozen_eV": 8.61, "binding_of_that_frozen_cluster_to_the_slab_eV": 17.57, "distance_to_its_periodic_image_ang": 8.8, "atoms_from_its_middle_ang": ["Nb -0.90 -1.27 0.01", "Nb 0.90 1.27 0.01", "Nb 1.84 -1.30 -0.01", "Nb -1.84 1.30 -0.01"], "nearest_slab_atoms_ang": ["Mo 0.93 -2.57 -2.00", "Mo -0.93 2.57 -2.00", "Mo 2.73 -0.02 -2.00", "Mo -2.73 0.02 -2.00", "Mo 0.00 0.00 -2.05", "Mo -1.81 -2.56 -2.08", "Mo 1.81 2.56 -2.08", "Mo 3.71 -2.62 -2.07", "Mo -3.71 2.62 -2.07"]}, "heaped": {"shape": "three-dimensional", "raised_atoms": 1, "distances_between_neighbours_ang": [2.41, 2.41, 2.41, 2.99, 2.99, 3.05], "each_atom's_nearest_in_the_slab_ang": ["Mo 2.63, Mo 2.69, Mo 2.79", "Mo 2.62, Mo 2.69, Mo 2.79", "Mo 2.64, Mo 2.70, Mo 2.70", "Mo 3.97"], "heights_over_the_clean_slab's_highest_atom_but_H_ang": [2.12, 2.12, 2.14, 3.8], "largest_move_of_a_slab_atom_but_H_ang": 0.08, "bader_charge_e": 0.85, "atoms'_Hirshfeld_moments_muB": [0.0, 0.0, 0.0, 0.0], "moment_of_the_cell_muB": 0.0, "work_function_eV": 4.05, "binding_within_the_cluster_lifted_off_and_frozen_eV": 10.26, "binding_of_that_frozen_cluster_to_the_slab_eV": 13.15, "distance_to_its_periodic_image_ang": 9.5, "atoms_from_its_middle_ang": ["Nb -1.57 -0.75 -0.42", "Nb 0.19 1.74 -0.42", "Nb 1.41 -1.00 -0.40", "Nb -0.02 0.01 1.25"], "nearest_slab_atoms_ang": ["Mo -0.99 0.70 -2.53", "Mo 2.71 -1.91 -2.51", "Mo -2.81 -1.87 -2.54", "Mo 0.83 3.28 -2.54", "Mo 1.77 0.70 -2.47", "Mo -0.07 -1.90 -2.47", "Mo -1.89 3.25 -2.50", "Mo -3.70 0.70 -2.50"]}}, "lone_adatom": {"binding_against_the_free_atom_eV": {"r²SCAN+rVV10": 6.01, "RPBE": 5.7, "PBEsol": 6.84}, "in_r²SCAN+rVV10": {"each_atom's_nearest_in_the_slab_ang": ["Mo 2.48, Mo 2.48, Mo 2.82, Mo 2.84"], "heights_over_the_clean_slab's_highest_atom_but_H_ang": [1.89], "largest_move_of_a_slab_atom_but_H_ang": 0.11, "bader_charge_e": 0.34, "atoms'_Hirshfeld_moments_muB": [0.0], "moment_of_the_cell_muB": 0.0, "work_function_eV": 4.39}}, "free_atom's_unpaired_electrons": {"r²SCAN+rVV10": 5.0, "RPBE": 5.0, "PBEsol": 5.0}, "bulk_metal_cohesive_energy_eV": {"r²SCAN+rVV10": 6.76, "RPBE": 6.39, "PBEsol": 7.7}, "clean_slab_in_r²SCAN+rVV10": {"work_function_eV": 4.75}, "other_runs": "Those of the lone adatom, the clean slab and the other references are in this pair's record of two atoms, and each smaller cluster's in its own.", "notes_on_the_results": {"doubts": ["The program questioned the state or energy of the free atom in PBEsol (fractionally_occupied_shell)."]}, "run_times": ["search for a cluster's structures on the learned potential PET-MAD-S v1.6.0 (100 atoms): 464 s on 8 vCPUs (AMD EPYC).", "search for a cluster's structures on the learned potential PET-OMat-S v1.0.0 (100 atoms): 326 s on 8 vCPUs (AMD EPYC).", "r²SCAN+rVV10 points of a first look at a cluster (first steps chosen on PET-MAD-S v1.6.0, corrected to them), in the DFT code, 6 runs (100 atoms): 20 to 24 s each on one H100.", "r²SCAN+rVV10 points of a first look at a cluster (first steps chosen on PET-OMat-S v1.0.0, corrected to them), in the DFT code, 2 runs (100 atoms): 19 to 20 s each on one H100.", "r²SCAN+rVV10 points that relax a cluster (first steps chosen on PET-MAD-S v1.6.0, corrected to them), in the DFT code, 3 runs (100 atoms): 16 to 27 s each on one H100.", "r²SCAN+rVV10 points that relax a cluster, with the search for lower states (first steps chosen on PET-MAD-S v1.6.0, corrected to them), in the DFT code, 2 runs (100 atoms): 64 to 67 s each on one H100.", "RPBE points that relax a cluster, with the search for lower states (first steps chosen on PET-MAD-S v1.6.0, corrected to them), in the DFT code, 2 runs (100 atoms): 36 to 40 s each on one H100.", "PBEsol points that relax a cluster, with the search for lower states (first steps chosen on PET-MAD-S v1.6.0, corrected to them), in the DFT code, 2 runs (100 atoms): 34 to 38 s each on one H100.", "r²SCAN+rVV10 single points of a cluster lifted off its slab, with the search for lower states, in the DFT code, 2 runs (4 atoms): 13 to 19 s each on one H100."]}